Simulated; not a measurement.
{"series": "Pairs of P on a site of C with a defect on a site of C in 4H-SiC, at the charge +1", "what_changes": "the partner", "about": "These values are gathered from the members' own records, and the series may have further members that aren't given here. A pair of members is compared in the methods that have both. The methods disagree on it if two put it in opposite orders, each by more than any stated margin, and it's otherwise too close to tell if one is within that margin. Signs are counted likewise. A percentage is null where the mean size is within the margin. Agreement between methods doesn't show that they're right.", "quantities": [{"quantity": "the relaxation volume with the Fermi level tied to the conduction band's edge, in Å³", "methods_and_checks": ["Plane-wave PAW DFT, from supercells' stresses, with each method on its own lattice. Against measurements, and as a share of their mean size, HSE06 missed the volumes of 12 dopants in Si, Ge, GaAs and diamond by 20% on average, the pressure shifts of 16 levels in Si, Ge, GaAs and InP by 19%, and the traceless dipoles of 6 defects in Si and diamond by 26%, with every clear sign right. Most of those levels' shifts are largely the band's own. No other host was checked, and so no oxide or nitride."], "members": [{"member": "B on a site of C", "HSE06": 16.2, "DD-r²SCAN": 16.4, "r²SCAN": 16.5}, {"member": "Cl on a site of C", "note": "In the search this pair lay above its separated parts at every Fermi level, so it isn't bound, and would last only while they can't move.", "HSE06": 25.3, "DD-r²SCAN": 25.5, "r²SCAN": 25.8}, {"member": "F on a site of C", "HSE06": 16.9, "DD-r²SCAN": 17.2, "r²SCAN": 17.5}, {"member": "N on a site of C", "HSE06": 9.9, "DD-r²SCAN": 10.0, "r²SCAN": 10.2}, {"member": "O on a site of C", "HSE06": 13.3, "DD-r²SCAN": 13.6, "r²SCAN": 13.8}, {"member": "a vacancy of C", "HSE06": 9.3, "DD-r²SCAN": 9.8, "r²SCAN": 10.0}], "agreement": {"margin": 0.7, "all methods": {"on_each_member's_sign": {"agree": 6, "disagree": 0}, "on_each_pair's_order": {"agree": 13, "disagree": 0, "too_close_to_tell": 2}}, "DD-r²SCAN against HSE06": {"on_each_member's_sign": {"agree": 6, "disagree": 0}, "on_each_pair's_order": {"agree": 13, "disagree": 0, "too_close_to_tell": 2}, "mean_difference": 0.267, "mean_absolute_difference_as_percent_of_the_mean_size": 1.8, "mean_absolute_difference_in_changes_between_members_as_percent_of_their_mean_size": 2.3}, "r²SCAN against HSE06": {"on_each_member's_sign": {"agree": 6, "disagree": 0}, "on_each_pair's_order": {"agree": 13, "disagree": 0, "too_close_to_tell": 2}, "mean_difference": 0.483, "mean_absolute_difference_as_percent_of_the_mean_size": 3.2, "mean_absolute_difference_in_changes_between_members_as_percent_of_their_mean_size": 2.8}}}]}